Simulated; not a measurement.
{"property": "segregation of a dopant, solute or vacancy to a planar fault", "host": "CdTe", "host_structure": "zinc-blende", "fault": "intrinsic stacking fault on (1 1 1)", "guest": "S on a site of Te, neutral", "series": ["Guests on sites of Te at the intrinsic stacking fault on (1 1 1) in zinc-blende CdTe"], "definition": "A segregation energy is that of the cell with the guest at a site, less that with it at the reference, 8.1 Å from the fault's middle. A negative one means that the fault binds the guest. The record is for this charge alone, which needn't be the stable one.", "method": "r²SCAN, with plane waves and PAW, in a fixed periodic cell of 120 sites, in which the faults lie 19 Å apart and the guest 16.1 Å from its images. The learned potential PET-MAD, which knows no charge, relaxed 20 starts, with the guest or its neighbours pushed off each site. r²SCAN relaxed every atom, from each ideal site, shaken and without symmetry. The plane waves faded out smoothly about a cutoff of 390 eV, with Gaussian smearing of 0.01 eV, and energies are taken to zero width. The k-mesh was 2×2×1, shifted off Γ. The DFT code's search for lower electronic states ran on each final structure, and included magnetic ones. HSE06 and PBEsol repeated the main sites as single points on r²SCAN's structures, at 300 and 300 eV. The structures were scaled by 0.990 for PBEsol, which brings the pure host to that functional's own volume. There is no spin–orbit coupling, and no vibration or temperature. Neighbours are listed out to 3.46 Å, or to 1.22 times the nearest one's distance if that is more.", "known_errors": "No segregation energy has been checked against a measurement. Wider or longer cells moved ten guests' energies by 0.003 eV (3%) on average, and at most by 0.019. A search with about three times the starts, and harder shakes, changed one of 32 cases drawn at random by over 0.01 eV: an interstitial H, by 0.08. None of those guests had a lone pair.", "segregation_energy_on_the_site_nearest_the_fault's_middle_eV": {"r2SCAN": -0.001, "HSE06": -0.002, "PBEsol": 0.0}, "agreement": "Every method is within 0.01 of zero.", "lowest_site_near_the_fault": {"height_ang": 3.32, "segregation_energy_eV": {"r2SCAN": -0.002, "HSE06": -0.003, "PBEsol": -0.002}}, "sites": [{"height_ang": -0.48, "segregation_energy_eV": {"r2SCAN": -0.001, "HSE06": -0.002, "PBEsol": 0.0}, "r2SCAN": {"without_the_guest": {"stacking": "hexagonal", "neighbours_ang": "4 Cd at 2.842", "bader_charge_e": -0.63}, "neighbours_ang": "4 Cd at 2.605", "move_off_the_site_ang": 0.01, "bader_charge_e": -0.94, "gap_on_a_mesh_that_misses_the_band_edges_eV": 2.12}}, {"height_ang": 3.32, "segregation_energy_eV": {"r2SCAN": -0.002, "HSE06": -0.003, "PBEsol": -0.002}, "r2SCAN": {"without_the_guest": {"stacking": "hexagonal", "neighbours_ang": "4 Cd at 2.841", "bader_charge_e": -0.62}, "neighbours_ang": "4 Cd at 2.604", "move_off_the_site_ang": 0.01, "bader_charge_e": -0.94, "gap_on_a_mesh_that_misses_the_band_edges_eV": 2.11}}, {"height_ang": -4.27, "segregation_energy_eV": {"r2SCAN": 0.004}, "r2SCAN": {"without_the_guest": {"stacking": "cubic", "neighbours_ang": "4 Cd at 2.841", "bader_charge_e": -0.62}, "neighbours_ang": "4 Cd at 2.604", "move_off_the_site_ang": 0.01, "bader_charge_e": -0.94, "gap_on_a_mesh_that_misses_the_band_edges_eV": 2.07}}, {"height_ang": 7.11, "segregation_energy_eV": {"r2SCAN": 0.003}, "r2SCAN": {"without_the_guest": {"stacking": "cubic", "neighbours_ang": "4 Cd at 2.839", "bader_charge_e": -0.62}, "neighbours_ang": "4 Cd at 2.603", "move_off_the_site_ang": 0.0, "bader_charge_e": -0.93, "gap_on_a_mesh_that_misses_the_band_edges_eV": 2.06}}, {"height_ang": -8.06, "role": "the reference", "stands_at_eV": 0.0, "r2SCAN": {"without_the_guest": {"stacking": "cubic", "neighbours_ang": "4 Cd at 2.839", "bader_charge_e": -0.62}, "neighbours_ang": "4 Cd at 2.603", "move_off_the_site_ang": 0.0, "bader_charge_e": -0.93, "gap_on_a_mesh_that_misses_the_band_edges_eV": 2.04}}], "change_in_the_fault's_energy_for_each_percent_of_those_sites_mJ_per_m2": {"about": "It's an estimate for dilute guests spread at random, with no segregation. One part sums the energies on the 3 atomic planes of Te nearest the fault, and is uncertain by about 0.1, from the reference alone. The other is from the fault's own stress, as each per cent changes the lattice by −0.108%, taken as alike along all axes.", "r2SCAN": -0.1, "its_parts": {"from_the_sites": 0.0, "from_the_lattice": -0.1}}, "relaxation_volume_at_the_reference_from_the_cell's_pressure_r2SCAN_ang3": -22.8, "clean_fault_r2SCAN": {"energy_mJ_per_m2": 9.3, "expansion_along_the_normal_ang": 0.017, "volume_for_each_site_ang3": 35.28}, "perfect_crystal_r2SCAN": {"space_group": "F-43m (216)", "unstrained_cell_to_which_the_indices_refer": {"a_ang": 6.558, "b_ang": 6.558, "c_ang": 6.558, "alpha": 90.0, "beta": 90.0, "gamma": 90.0}, "bulk_modulus_at_fixed_shape_and_sites_GPa": 40, "unstrained_gap_eV": 1.17}, "structures_r2SCAN": {"about": "The atoms are those nearest the guest, in Å from it, with z along the fault's normal.", "cell_ang": [[13.911, -8.031, 0.0], [0.0, 16.063, 0.0], [0.0, 0.0, 18.946]], "at_a_height_of_-0.48_ang": ["S 0.000 0.000 0.000", "Cd 2.128 1.228 0.865", "Cd 0.000 -2.457 0.865", "Cd -2.128 1.228 0.865", "Cd -0.001 -0.001 -2.606", "Te 2.283 1.318 3.727", "Te -2.284 1.318 3.727", "Te 2.282 3.955 -0.002", "Te 4.566 -0.002 -0.002", "Te 0.000 -2.638 3.727", "Te -2.282 3.955 -0.002", "Te -2.284 -3.955 -0.002", "Te 2.284 -3.955 -0.002", "Te -4.567 -0.002 -0.002", "Te 2.278 1.315 -3.735", "Te 0.000 -2.631 -3.735", "Te -2.279 1.316 -3.735", "Cd -0.001 -0.001 4.776"], "at_the_reference": ["S 0.000 0.000 0.000", "Cd 0.000 0.000 -2.601", "Cd -2.128 -1.228 0.863", "Cd 2.128 -1.229 0.863", "Cd -0.001 2.457 0.863", "Te -2.285 -1.318 3.718", "Te 2.284 -1.318 3.719", "Te -0.001 2.638 3.718", "Te 2.277 1.315 -3.727", "Te 0.000 -2.629 -3.727", "Te -2.278 1.315 -3.727", "Te 2.281 3.959 0.002", "Te 4.568 -0.004 0.002", "Te -2.288 -3.954 0.002", "Te 2.288 -3.955 0.002", "Te -4.569 -0.004 0.002", "Te -2.281 3.959 0.002"]}, "run_times": ["r²SCAN relaxation of the perfect crystal, in the DFT code (2 atoms): 9 s on 8 vCPUs (AMD EPYC).", "r²SCAN relaxation of a fault, with single points of it and of the perfect crystal, in the DFT code (10 atoms): 30 s on 16 vCPUs (AMD EPYC).", "a search of a guest's sites and forms on the learned potential PET-MAD (120 atoms): 67 s on 16 vCPUs (AMD EPYC).", "r²SCAN runs of the wide cell without a guest, in the DFT code, 2 runs (120 atoms): 47 to 125 s each on 16 vCPUs (AMD EPYC, AMD EPYC 9755).", "r²SCAN relaxation and single point of a guest at one site, in the DFT code, 5 runs (120 atoms): 479 to 1,155 s each on 16 vCPUs (Intel Xeon).", "HSE06 single points on r²SCAN's structures, in the DFT code (120 atoms): 64 s on one H100.", "PBEsol search for the perfect crystal's volume, in the DFT code (2 atoms): 4 s on 8 vCPUs (AMD EPYC).", "PBEsol single points on r²SCAN's structures, in the DFT code, 3 runs (120 atoms): 163 to 214 s each on 16 vCPUs (AMD EPYC 9755, Intel Xeon 6975P-C)."]}